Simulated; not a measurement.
{"reaction": "RhH(PF3)3 + H2 → RhH3(PF3)3", "what": "Oxidative addition in the gas: the metal inserts into the H–H bond of H2.", "about": "One reaction of two uncharged molecules in the gas. The first is a precursor for atomic layer or chemical vapour deposition, a fragment of one or the product of its earlier exchanges, and the other a co-reactant, etchant, by-product or radical that it may meet. Such reactions run where doses overlap, and are only analogues of those on a surface. The reaction was listed by rule, so the same pair may react faster in another way, and its molecules may never have been made. Each is taken as a monomer, though some, such as BH3 and many of Al's, dimerise. Formulas show which atoms are joined, and no multiple bonds.", "method": {"program": "PySCF 2.15.1, in Gaussian basis sets with density fitting. Elements beyond Kr have scalar-relativistic core potentials, and lighter ones no relativity.", "search": "The learned potential OrbMol-v2 searched each molecule's shapes, conformers and spins. It sought the path from random guesses with the bonds half made, and by drawing the free molecules together, and followed each saddle down on both sides. Isomers of one complex are taken to interconvert freely.", "structures": "The lowest few forms of each molecule and the lowest path's saddles were relaxed in ωB97X-D3(BJ), in def2-TZVP with def2-SVP on C and H. So were that path's intermediates, and the reactants' complex and the deepest one where the potential binds them by over 34 kJ/mol, in one whole spin. That functional also gave the harmonic vibrations (by finite differences), the dipoles, the Mayer bond orders and the Hirshfeld charges, whose free atoms are spherical, spin-restricted Hartree–Fock ones.", "energies": "Single points on those structures in def2-TZVPD, with no counterpoise correction. ωB97M-V is the main method, and each molecule has the spin that is lowest in it. Open shells are unrestricted, and so is a singlet saddle, pair's complex or molecule with a partly filled d shell, where ωB97X-D3(BJ) finds that lower. Those states were tested for stability only in that functional, from which the others start. The d⁰ molecules of Cr, Ru and Os were tested too, unless a doubt says otherwise, but are taken as open shells only where all four functionals prefer that by 8 kJ/mol or more, since exact exchange favours it. Other singlet molecules are restricted and untested. r²SCAN has no exact exchange, and usually puts barriers too low. Spin–orbit coupling is left out, but for the levels of free O, OH and halogen atoms, which are from separate first-order PBE0 runs in our DFT code.", "thermal_terms": "Ideal gases at 1 bar, of rigid rotors with unscaled harmonic vibrations, each in one conformer. The entropy of modes under about 100 cm⁻¹ is damped by Grimme's formula. All the methods share these terms."}, "known_errors": ["Against measurements on small molecules, ωB97M-V missed three of our five marks. Its reaction enthalpies are off by 7 kJ/mol on average (8%) in 27 cases with no transition metal, which passed, and by 20 (24%) in 14 with one, which missed. Its 16 rates of abstraction are off threefold on average, which passed. Its 12 other rates are off twentyfold, and their changes between like cases by 106%, which missed. The worst are its only two of transition metals: Ti(NMe2)4 with NH3 is ten million times too slow, for no known reason, and Fe(CO)4 with H2, which changes spin, 20,000 times too fast. Its 20 activation energies are off by 7 kJ/mol (42%), which missed. In that order CCSD(T), which lacks that Ti case, is off by 6%, 16%, elevenfold, eightfold and 21%. Four more cases have no calculated rate. Nearly all the rates are of silanes and germanes, and none is of Mo, W, Ru, Rh or Ir, nor of an exchange between centres, a silylation, an addition to an oxo or a transfer of O.", "In 47 random cases with a rate, most of them small, a separate search from other random starts gave one over ten times higher in 1 (2%), by 300,000 times, and over ten times lower in 2.", "DFT refines only the potential's lowest saddle for a stage, unless that fails. "], "molecules": {"RhH(PF3)3": {"spin": "singlet", "charges_e": ["Rh -0.06"], "dipole_D": 0.25, "symmetry_number": 2}, "H2": {"spin": "singlet", "reacting_bonds": ["H–H 0.76 Å, order 1.00"], "dipole_D": 0.0, "symmetry_number": 2}, "RhH3(PF3)3": {"spin": "singlet", "reacting_bonds": ["Rh–H 1.58 Å, order 0.84"], "charges_e": ["Rh +0.04"], "dipole_D": 0.99, "symmetry_number": 3}}, "the_parted_bond_in_the_product": "H–H 2.03 Å, order 0.03", "reaction_enthalpy_at_298_K_kJ_mol": {"ωB97M-V": -48.5, "PW6B95-D3(BJ)": -29.5, "PBE0-D3(BJ)": -49.4, "r²SCAN-D4": -60.6, "range": "31.1 kJ/mol, 66% of their mean size", "signs": "agree"}, "of_which_zero_point_kJ_mol": 17.9, "reaction_entropy_at_298_K_J_mol_K": -129.3, "ωB97M-V_reaction_free_energy_at_1_bar_kJ_mol": {"100 °C": -0.3, "200 °C": 12.9, "300 °C": 26.2, "400 °C": 39.4}, "paths": [{"whole_spin": "singlet", "tries": 128, "path": "The lowest found, which DFT didn't confirm whole, so it has no rate. A lower one may exist.", "stages": [{"no_saddle_in_DFT": "The potential has one between the reactants' complex and an intermediate with both the old and the new bonds. DFT converged no saddle from it.", "electronic_energy_of_the_potentials_saddle_over_the_free_reactants_kJ_mol": {"ωB97M-V": -8.9, "PW6B95-D3(BJ)": -6.9, "PBE0-D3(BJ)": -9.2, "r²SCAN-D4": -10.3, "range": "3.4 kJ/mol, 39% of their mean size", "signs": "agree"}}, {"imaginary_mode_cm-1": "837i", "enthalpy_over_the_free_reactants_at_298_K_kJ_mol": {"ωB97M-V": -30.3, "PW6B95-D3(BJ)": -11.9, "PBE0-D3(BJ)": -32.5, "r²SCAN-D4": -40.7, "range": "28.8 kJ/mol, 100% of their mean size", "signs": "agree"}, "of_which_zero_point_kJ_mol": 12.1, "entropy_at_298_K_J_mol_K": -125.7, "parting": ["H–H 1.21 Å, order 0.29"], "forming": ["Rh–H 1.61 Å, order 0.66", "Rh–H 1.62 Å, order 0.66"], "charge_on_the_first_reactants_atoms_e": 0.05, "structure_Å": "Rh 0.00 0.00 0.00; F 0.29 2.14 -2.45; P 1.05 1.51 -1.24; F 2.34 1.08 -2.00; F 1.60 2.83 -0.60; F -0.69 1.82 2.66; P 0.34 0.84 2.04; F 1.63 1.68 2.29; F 0.48 -0.15 3.23; F -2.68 1.12 -1.49; P -2.18 0.32 -0.25; F -3.02 1.04 0.85; F -3.08 -0.94 -0.44; H -0.16 -0.73 -1.40; H 0.05 -1.52 0.55; H 1.14 -1.12 0.24"}], "lowest_complexes_found": [{"what": "an intermediate with both the old and the new bonds", "enthalpy_over_the_free_reactants_at_298_K_kJ_mol": {"ωB97M-V": -36.6, "PW6B95-D3(BJ)": -21.7, "PBE0-D3(BJ)": -37.4, "r²SCAN-D4": -41.1, "range": "19.4 kJ/mol, 57% of their mean size", "signs": "agree"}, "entropy_at_298_K_J_mol_K": -119.4, "parting": ["H–H 0.86 Å, order 0.66"], "forming": ["Rh–H 1.79 Å, order 0.34", "Rh–H 1.79 Å, order 0.34"], "charge_on_the_first_reactants_atoms_e": -0.02}]}], "run_times": ["search over shapes, conformers and spins, with the learned potential OrbMol-v2, 3 runs (2 to 16 atoms): 12 to 96 s each on 4 vCPUs (AMD EPYC, Intel Xeon).", "ωB97X-D3(BJ) relaxations and vibrations, and single points in four functionals, in PySCF, 2 runs (14 to 16 atoms): 1,998 to 2,418 s each on 32 vCPUs (AMD EPYC).", "ωB97X-D3(BJ) relaxations and vibrations, and single points in four functionals, in PySCF (2 atoms): 8 s on 4 vCPUs (AMD EPYC).", "search for a reaction's path, with the learned potential OrbMol-v2, 2 runs (16 atoms): 311 to 332 s each on 16 vCPUs (AMD EPYC).", "ωB97X-D3(BJ) saddle search and vibrations, and single points in four functionals, in PySCF, 2 runs (16 atoms): 1,427 to 20,391 s each on 32 vCPUs (AMD EPYC).", "ωB97X-D3(BJ) relaxation of a complex, its vibrations, and single points in four functionals, in PySCF (16 atoms): 2,480 s on 32 vCPUs (Intel Xeon)."]}